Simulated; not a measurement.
{"formula": "VSb2Se4", "space_group": "C2/m", "property": "Bader charges", "method": {"name": "r²SCAN+rVV10, with Bader's analysis of the density", "program": "our DFT code", "known_error": "In our tests on over 100 crystals, our DFT code's and VASP's mean charges of an element differed by 0.01 e in the median, and by about 0.3 e at most, in perchlorates, where our DFT code's match a calculation with all the electrons."}, "notes": ["Sites are numbered by element in the order of the structure's list, and are given only where an element's atoms differ by 0.05 e or more.", "A Bader charge is not an oxidation state: in a salt it's usually smaller, and in an alloy it also counts how the atoms share the space.", "Our own script averages the atoms' charges, and gives any maximum of the density on a bond between two like atoms of a non-metal or metalloid to those atoms.", "The values leave out spin–orbit coupling.", "The remaining notes are on the crystal's structure and ground state.", "Without a U, the gap in r²SCAN+rVV10 of a compound with moments on an open d shell can be several times too narrow.", "r²SCAN+rVV10 can choose the wrong magnetic order, or give one to a crystal that really has none."], "structure": {"cell": {"a": 13.001, "b": 3.927, "c": 15.703, "beta": 114.04}, "sites": [["V", "2a", 0, 0, 0], ["V", "2c", 0, 0, 0.5], ["Sb", "4i", 0.2313, 0, 0.3738], ["Sb", "4i", 0.3569, 0, 0.1335], ["Se", "4i", 0.0122, 0, 0.1703], ["Se", "4i", 0.1593, 0, 0.6738], ["Se", "4i", 0.3493, 0, 0.9637], ["Se", "4i", 0.3926, 0, 0.5427]], "relaxed_in": "r²SCAN+rVV10", "starting_structure": "a guess, made by putting other elements into another crystal's structure, and relaxing or resizing it with learned potentials"}, "values": {"mean_charges_e": {"V": 1.21, "Sb": 1.01, "Se": -0.81}, "charges_of_unlike_sites_e": {"Se1": -0.75, "Se2": -0.76, "Se3": -0.84, "Se4": -0.87}, "mean_basin_volumes_Å3": {"V": 12.2, "Sb": 24.5, "Se": 30.4}}, "ground_state": {"method": "r²SCAN+rVV10", "program": "our DFT code", "energy_above_hull_meV_per_atom": 43, "magnetic_order": "ferromagnetic"}, "run_times": {"this_property": ["Our DFT code, r²SCAN+rVV10 single point with Bader charges (14 atoms, 120 k-points, spin-polarised): 38 s on 16 vCPUs (AMD EPYC)."]}}